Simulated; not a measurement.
{"series": "Adsorption of F on anatase TiO₂(001)", "what_changes": "how the surface is ended", "about": "These values are gathered from the members' own records, and the series may have further members that aren't given here. A pair of members is compared in the methods that have both. The methods disagree on it if two put it in opposite orders, each by more than any stated margin, and it's otherwise too close to tell if one is within that margin. Signs are counted likewise. A percentage is null where the mean size is within the margin. Agreement between methods doesn't show that they're right.", "quantities": [{"quantity": "adsorption energy, in eV", "methods_and_checks": ["Plane-wave PAW DFT, with one adsorbate in a periodic slab's cell. A learned potential proposed the poses, r²SCAN+rVV10 relaxed the best, and the other functionals took its lowest structure, which they relaxed again on metals and left as it was elsewhere, so another form may be lower in them. Each value is for the lowest structure found in which the adsorbate stays whole, counted from the clean slab and the free adsorbate, and is negative for binding. A member that reacted in every start, or in effect in its lowest structure, is missing. Reactions weren't searched for and no barrier was calculated, so a member with no remark on a lower product may be only metastable too. Members can also differ in their cell, as each one's coverage shows, and unlike surfaces in their slab's thickness and in how fully they're ended."], "members": [{"member": "bare anatase TiO₂(001)", "note": "0.8 per nm²; F bonded to the surface's Ti at 1.78 Å, with 1 Ti–O bond of the slab opened; counted from a metastable form of the clean slab; its class is unchecked against measurements", "r²SCAN+rVV10": -3.12, "rev-vdW-DF2": -3.05, "RPBE-D3": -2.84, "HSE06-D3": -3.02, "ωB97M-V": -2.91}, {"member": "fluorinated anatase TiO₂(001), with 4.7 terminal F per nm²", "note": "0.8 per nm²; F bonded to the surface's Ti at 1.75 Å; its class is unchecked against measurements; its own record has a doubt", "r²SCAN+rVV10": -2.06, "rev-vdW-DF2": -2.11, "RPBE-D3": -1.76, "HSE06-D3": -1.61, "ωB97M-V": -1.78}, {"member": "hydroxylated anatase TiO₂(001), with 4.7 terminal OH per nm²", "note": "0.8 per nm²; F bonded to the surface's Ti at 1.91 Å, reaching below the outermost atoms; its class is unchecked against measurements", "r²SCAN+rVV10": -2.03, "rev-vdW-DF2": -2.06, "RPBE-D3": -1.74, "HSE06-D3": -1.52, "ωB97M-V": -1.74}], "agreement": {"margin": 0.05, "all methods": {"on_each_member's_sign": {"agree": 3, "disagree": 0}, "on_each_pair's_order": {"agree": 2, "disagree": 0, "too_close_to_tell": 1}}, "rev-vdW-DF2 against r²SCAN+rVV10": {"on_each_member's_sign": {"agree": 3, "disagree": 0}, "on_each_pair's_order": {"agree": 2, "disagree": 0, "too_close_to_tell": 1}, "mean_difference": -0.00333, "mean_absolute_difference_as_percent_of_the_mean_size": 2.1, "mean_absolute_difference_in_changes_between_members_as_percent_of_their_mean_size": 11.0}, "RPBE-D3 against r²SCAN+rVV10": {"on_each_member's_sign": {"agree": 3, "disagree": 0}, "on_each_pair's_order": {"agree": 2, "disagree": 0, "too_close_to_tell": 1}, "mean_difference": 0.29, "mean_absolute_difference_as_percent_of_the_mean_size": 12.1, "mean_absolute_difference_in_changes_between_members_as_percent_of_their_mean_size": 1.8}, "HSE06-D3 against r²SCAN+rVV10": {"on_each_member's_sign": {"agree": 3, "disagree": 0}, "on_each_pair's_order": {"agree": 2, "disagree": 0, "too_close_to_tell": 1}, "mean_difference": 0.353, "mean_absolute_difference_as_percent_of_the_mean_size": 14.7, "mean_absolute_difference_in_changes_between_members_as_percent_of_their_mean_size": 37.6}, "ωB97M-V against r²SCAN+rVV10": {"on_each_member's_sign": {"agree": 3, "disagree": 0}, "on_each_pair's_order": {"agree": 2, "disagree": 0, "too_close_to_tell": 1}, "mean_difference": 0.26, "mean_absolute_difference_as_percent_of_the_mean_size": 10.8, "mean_absolute_difference_in_changes_between_members_as_percent_of_their_mean_size": 7.3}}}]}